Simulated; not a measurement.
{"material": "Pm-3m Ca₃SnO(110) on F-43m GaP(110)", "family": "junctions of semiconductors and insulators", "design": {"substrate": "GaP", "film": "Ca3SnO", "fit": 1}, "method": "One abrupt interface between two stoichiometric slabs in vacuum, at 0 K, with the film strained to the substrate. Indices are on the axes of each space group's standard setting. Each crystal was relaxed beforehand in r²SCAN+rVV10 in VASP. The learned potential PET-MAD ranked its faces and endings, and with D3 chose the arrangement, and but for magnetic metals and some other magnets set the film's thinning and inner displacements and each slab's far face, which DFT holds as they are. r²SCAN+rVV10 in our DFT code (PAW, 480 eV, dipole correction) relaxed up to 6 Å on each side of the interface, and the same atoms of each slab alone, for up to three pairs of endings. The values are those of the pair with the highest work of separation less the cost of its two cuts, which is the potential's less what the bare slabs gain in DFT. Band edges are those of the unstrained bulk crystals in HSE06, plus any spin–orbit shift from r²SCAN in VASP, lined up by the atoms' potentials in each slab's middle, and followed to the interface along any field there.", "check_against_measurements": {"summary": "The valence offsets were compared with published measurements on 103 pairs, whatever face was measured, and the conduction offsets on 40, many of them derived from measured gaps. They were 0.91 and 0.93 eV off (root mean square). Half of the valence offsets were within 0.38 eV, but 19 missed by over 1 eV, and the worst by 3.9 eV. Sorted afterwards, those with a face that is said to be made neutral by a partly filled plane, or with a warning of a field, did no better than predicting no change, and those with a gap of over 6 eV were about 1.2 eV off. The work and the dipole are unchecked. About a fifth of the library was added after this comparison: most of its magnets, ordered alloys and semimetals, every crystal of over 24 atoms, and those with Pr, Nd or a noble gas.", "properties": {"valence offset": {"bar": "missed, with a mean error in a change of 0.92 eV, against a bar of 0.35 and 1.76 for predicting no change", "least_change_taken_as_resolved": "0.95 eV"}, "conduction offset": {"bar": "missed, with a mean error in a change of 0.70 eV, against a bar of 0.35 and 1.42 for predicting no change", "least_change_taken_as_resolved": "0.95 eV"}}}, "known_limit": "Our DFT code often warns that a k-mesh, which is shifted off Γ, lacks the crystal's symmetry. For 107 bulk crystals with that warning, the HSE06 gaps were within 0.1 eV of VASP's. Its effect on the slabs is untested.", "warnings": ["Nothing tests how far the two crystals would react in time, or whether this interface could be grown. Other faces, endings or oxygen contents can give very different values."], "caution": "Some of these results are doubtful; see the notes after them.", "substrate": {"formula": "GaP", "space_group": "F-43m", "lattice_lengths_A": [5.434, 5.434, 5.434], "face": "(110)", "cells_in_the_ending": 1, "outer_planes_before_relaxing": "GaP, GaP at 1.9 Å", "on_the_relaxed_bare_face": "each element's outermost atom lies at a depth of 0.0 Å for P and 0.6 Å for Ga", "hse06_gap_eV": 2.21, "r2scan_rvv10_gap_without_spin_orbit_coupling_eV": 1.79, "spin_orbit_coupling_included": true, "bare_ionisation_energy_eV": 5.75, "bare_electron_affinity_eV": 3.53}, "film": {"formula": "Ca3SnO", "space_group": "Pm-3m", "lattice_lengths_A": [4.809, 4.809, 4.809], "face": "(110)", "cells_in_the_ending": 1, "outer_planes_before_relaxing": "Ca, CaSnO at 1.7 Å (the cut goes through a plane of Ca₂, and leaves it partly filled, with Ca)", "on_the_relaxed_bare_face": "each element's outermost atom lies at a depth of 0.0 Å for Ca, 1.4 Å for O and 1.4 Å for Sn", "note": "The lattice lengths are the unstrained crystal's, and the bare levels the strained film's.", "hse06_gap_eV": 0.24, "r2scan_rvv10_gap_without_spin_orbit_coupling_eV": 0.12, "spin_orbit_coupling_included": true, "bare_ionisation_energy_eV": 1.71, "bare_electron_affinity_eV": 1.47}, "fit": "2 cells of Ca₃SnO(110) on 3 of GaP(110), with [1-10] along [1-1-2], in 62.6 Å² and 130 atoms; the film is strained by −2.1% and −2.1% in the plane and +1.2% along its normal", "values": {"valence_offset_eV": 1.85, "conduction_offset_eV": -0.12, "work_of_separation_J_per_m2": 1.1, "shortest_distance_across_A": 2.71, "interface_dipole_eV": -2.18, "alignment": "between types I and II, as the two conduction edges are nearly level"}, "standard_errors": {}, "definitions": {"valence_offset_eV": "The film's valence edge less the substrate's.", "conduction_offset_eV": "The film's conduction edge less the substrate's.", "work_of_separation_J_per_m2": "The energy to part the interface into two relaxed slabs, with the film still strained.", "shortest_distance_across_A": "The shortest distance between an atom of the substrate and one of the film.", "interface_dipole_eV": "How far joining raises the film's levels against the substrate's, from where a common vacuum level puts them."}, "search": ["the learned potential PET-MAD, with D3's dispersion, relaxed 32 placings, and has a work of separation of 1.15 J/m² for this one", "GaP ends, before relaxing and in one cell of its face, in GaP, GaP at 1.9 Å", "Ca₃SnO ends, before relaxing and in one cell of its face, in Ca, CaSnO at 1.7 Å (the cut goes through a plane of Ca₂, and leaves it partly filled, with Ca)"], "other_endings": [], "bonding": "shortest distance across 2.71 Å (Ca–P, the film's atom first); contacts within 1.17 times their covalent radii and 0.7 Å of both atoms' shortest: Ca–P 6.4 per nm² at 2.71–3.15 Å, Ca–Ga 8.0 per nm² at 2.89–3.45 Å, Sn–Ga 3.2 per nm² at 2.92–2.95 Å", "structure": {"cell_A": [[3.843, 5.434, 0.0], [-7.685, 5.434, 0.0], [0.0, 0.0, 56.0]], "symbols": "Ga P Ga P Ga P Ga P Ga P Ga P Ga P Ga P Ga P Ga P Ga P Ga P Ga P Ga P Ga P Ga P Ga P Ga P Ga P Ga P Ga P Ga P Ga P Ga P Ga P Ga P Ga P Ga P Ga P Ga P Ca Ca Sn O Ca Ca Ca Sn O Ca Ca Ca Sn O Ca Ca Ca Sn O Ca Ca Ca Sn O Ca Ca Ca Sn O Ca Ca Ca Sn O Ca Ca Ca Sn O Ca Ca Ca Sn O Ca Ca Ca Sn O Ca Ca Ca Sn O Ca Ca Ca Sn O Ca Ca Ca Sn O Ca Ca Ca Sn O Ca", "substrate_atoms": 60, "positions_from_the_learned_potential_A": [[-1.93, 7.77, 7.47], [-3.85, 6.64, 6.87], [-3.84, 5.44, 8.92], [-5.77, 4.08, 9.0], [-1.92, 8.14, 10.93], [-3.84, 6.77, 10.9], [-3.84, 5.43, 12.83], [-1.92, 9.51, 12.83], [-1.92, 8.15, 14.75], [-3.84, 6.79, 14.75], [-3.84, 5.43, 16.67], [-1.92, 9.51, 16.67], [-1.92, 8.15, 18.6], [-3.84, 6.79, 18.6], [-3.82, 5.45, 20.53], [-5.74, 4.09, 20.5], [-1.89, 8.14, 22.36], [-3.78, 6.76, 22.51], [-3.83, 5.52, 24.63], [-5.74, 4.18, 24.26], [-5.77, 7.77, 7.47], [-0.01, 1.2, 6.87], [-0.0, 0.0, 8.92], [1.92, 4.08, 9.0], [-5.76, 8.14, 10.93], [-0.0, 1.34, 10.9], [0.0, 0.0, 12.83], [1.92, 4.08, 12.83], [1.92, 2.72, 14.75], [0.0, 1.36, 14.75], [0.0, 0.0, 16.67], [1.92, 4.08, 16.67], [1.92, 2.72, 18.6], [0.0, 1.36, 18.6], [-3.84, 10.86, 20.47], [1.92, 4.09, 20.48], [-5.67, 8.14, 22.35], [-0.04, 1.51, 22.35], [-3.85, 10.54, 23.65], [2.07, 3.95, 24.33], [-1.93, 2.34, 7.47], [-0.01, 6.64, 6.87], [-0.0, 5.44, 8.92], [-1.92, 4.08, 9.0], [-1.92, 2.7, 10.93], [-0.0, 6.77, 10.9], [0.0, 5.43, 12.83], [-1.92, 4.08, 12.83], [-1.92, 2.72, 14.75], [0.0, 6.79, 14.75], [0.0, 5.43, 16.67], [-1.92, 4.08, 16.67], [-1.92, 2.72, 18.6], [-0.0, 6.79, 18.6], [-0.03, 5.44, 20.54], [-1.94, 4.06, 20.52], [-2.07, 2.78, 22.47], [-0.03, 6.69, 22.58], [0.06, 5.08, 24.47], [-1.98, 3.85, 24.54], [0.8, 2.12, 49.13], [-6.19, 4.45, 47.84], [-4.23, 7.22, 47.69], [-0.25, 0.63, 47.76], [2.49, 4.5, 46.2], [0.56, 1.77, 45.91], [-4.19, 7.29, 44.32], [-6.14, 4.52, 44.3], [1.56, 3.19, 44.29], [0.6, 1.83, 42.61], [2.52, 4.55, 42.61], [-6.12, 4.55, 40.89], [-4.2, 7.26, 40.89], [-0.36, 0.47, 40.89], [2.52, 4.55, 39.17], [0.6, 1.83, 39.17], [-4.2, 7.26, 37.45], [-6.12, 4.55, 37.45], [1.56, 3.19, 37.45], [0.6, 1.83, 35.73], [2.52, 4.55, 35.73], [-6.12, 4.55, 34.01], [-4.2, 7.26, 34.01], [-0.36, 0.47, 34.01], [2.52, 4.55, 32.29], [0.6, 1.83, 32.29], [-4.21, 7.24, 30.57], [-6.15, 4.54, 30.61], [1.58, 3.19, 30.58], [0.58, 1.84, 28.91], [2.54, 4.59, 28.69], [-6.17, 4.54, 27.07], [-4.22, 7.14, 27.11], [-0.31, 0.67, 27.19], [0.62, 2.06, 25.62], [-3.04, 4.84, 49.13], [-2.35, 1.74, 47.84], [-0.39, 4.51, 47.69], [-4.1, 3.34, 47.76], [-1.35, 7.22, 46.2], [-3.28, 4.49, 45.91], [-0.34, 4.57, 44.32], [-2.3, 1.81, 44.3], [-2.28, 5.9, 44.29], [-3.24, 4.55, 42.61], [-1.32, 7.26, 42.61], [-2.28, 1.83, 40.89], [-0.36, 4.55, 40.89], [-4.2, 3.19, 40.89], [-1.32, 7.26, 39.17], [-3.24, 4.55, 39.17], [-0.36, 4.55, 37.45], [-2.28, 1.83, 37.45], [-2.28, 5.91, 37.45], [-3.24, 4.55, 35.73], [-1.32, 7.26, 35.73], [-2.28, 1.83, 34.01], [-0.36, 4.55, 34.01], [-4.2, 3.19, 34.01], [-1.32, 7.26, 32.29], [-3.24, 4.55, 32.29], [-0.34, 4.57, 30.6], [-2.26, 1.86, 30.62], [-2.29, 5.89, 30.64], [-3.27, 4.5, 28.76], [-1.33, 7.27, 28.97], [-2.31, 1.91, 26.95], [-0.32, 4.67, 27.32], [-0.49, 8.49, 27.29], [-1.48, 7.25, 25.65]], "relaxed_positions_A": [[-1.93, 7.77, 7.47], [-3.85, 6.64, 6.87], [-3.84, 5.44, 8.92], [-5.77, 4.08, 9.0], [-1.92, 8.14, 10.93], [-3.84, 6.77, 10.9], [-3.84, 5.43, 12.83], [-1.92, 9.51, 12.83], [-1.92, 8.15, 14.75], [-3.84, 6.79, 14.75], [-3.84, 5.43, 16.67], [-1.92, 9.51, 16.67], [-1.92, 8.15, 18.6], [-3.84, 6.79, 18.6], [-3.82, 5.45, 20.54], [-5.75, 4.09, 20.5], [-1.9, 8.14, 22.39], [-3.79, 6.75, 22.52], [-3.84, 5.54, 24.67], [-5.74, 4.18, 24.3], [-5.77, 7.77, 7.47], [-0.01, 1.2, 6.87], [-0.0, 0.0, 8.92], [1.92, 4.08, 9.0], [-5.76, 8.14, 10.93], [-0.0, 1.34, 10.9], [0.0, 0.0, 12.83], [1.92, 4.08, 12.83], [1.92, 2.72, 14.75], [0.0, 1.36, 14.75], [0.0, 0.0, 16.67], [1.92, 4.08, 16.67], [1.92, 2.72, 18.6], [0.0, 1.36, 18.6], [-3.85, 10.86, 20.49], [1.91, 4.09, 20.48], [-5.68, 8.13, 22.36], [-0.05, 1.51, 22.36], [-3.86, 10.57, 23.72], [2.04, 3.96, 24.31], [-1.93, 2.34, 7.47], [-0.01, 6.64, 6.87], [-0.0, 5.44, 8.92], [-1.92, 4.08, 9.0], [-1.92, 2.7, 10.93], [-0.0, 6.77, 10.9], [0.0, 5.43, 12.83], [-1.92, 4.08, 12.83], [-1.92, 2.72, 14.75], [0.0, 6.79, 14.75], [0.0, 5.43, 16.67], [-1.92, 4.08, 16.67], [-1.92, 2.72, 18.6], [0.0, 6.79, 18.6], [-0.04, 5.43, 20.56], [-1.95, 4.06, 20.51], [-2.09, 2.78, 22.48], [-0.05, 6.69, 22.58], [0.04, 5.09, 24.52], [-1.99, 3.83, 24.54], [0.83, 2.12, 49.16], [-6.16, 4.46, 47.88], [-4.21, 7.23, 47.72], [-0.23, 0.63, 47.79], [2.52, 4.5, 46.24], [0.58, 1.77, 45.95], [-4.16, 7.29, 44.35], [-6.12, 4.52, 44.33], [1.59, 3.19, 44.32], [0.63, 1.83, 42.64], [2.55, 4.55, 42.64], [-6.1, 4.55, 40.92], [-4.18, 7.27, 40.92], [-0.33, 0.47, 40.92], [2.55, 4.55, 39.2], [0.63, 1.83, 39.2], [-4.18, 7.27, 37.48], [-6.1, 4.55, 37.48], [1.59, 3.19, 37.48], [0.63, 1.83, 35.76], [2.55, 4.55, 35.76], [-6.1, 4.55, 34.04], [-4.18, 7.27, 34.04], [-0.33, 0.47, 34.04], [2.55, 4.55, 32.32], [0.63, 1.83, 32.32], [-4.19, 7.24, 30.61], [-6.13, 4.53, 30.61], [1.61, 3.19, 30.59], [0.6, 1.83, 28.96], [2.55, 4.61, 28.75], [-6.15, 4.53, 27.14], [-4.17, 7.1, 27.15], [-0.27, 0.66, 27.24], [0.68, 2.07, 25.7], [-3.02, 4.84, 49.16], [-2.32, 1.74, 47.88], [-0.36, 4.51, 47.72], [-4.07, 3.35, 47.79], [-1.33, 7.22, 46.24], [-3.26, 4.49, 45.95], [-0.32, 4.57, 44.35], [-2.27, 1.81, 44.33], [-2.26, 5.91, 44.32], [-3.22, 4.55, 42.64], [-1.29, 7.27, 42.64], [-2.25, 1.83, 40.92], [-0.33, 4.55, 40.92], [-4.18, 3.19, 40.92], [-1.29, 7.27, 39.2], [-3.22, 4.55, 39.2], [-0.33, 4.55, 37.48], [-2.25, 1.83, 37.48], [-2.25, 5.91, 37.48], [-3.22, 4.55, 35.76], [-1.29, 7.27, 35.76], [-2.25, 1.83, 34.04], [-0.33, 4.55, 34.04], [-4.18, 3.19, 34.04], [-1.29, 7.27, 32.32], [-3.22, 4.55, 32.32], [-0.32, 4.56, 30.64], [-2.23, 1.85, 30.64], [-2.27, 5.89, 30.66], [-3.26, 4.49, 28.83], [-1.3, 7.25, 29.01], [-2.29, 1.92, 27.02], [-0.31, 4.65, 27.39], [-0.47, 8.47, 27.34], [-1.46, 7.25, 25.7]], "largest_force_eV_per_A": 0.016}, "notes_on_the_results": {"warnings": ["Ca₃SnO's bare levels, and so the dipole, are those of its partly filled plane, and may be far from a real surface's. So may the line-up, where the crystals hardly bond.", "r²SCAN all but closes Ca₃SnO's gap, so its edges are less sure.", "The joined cell has rearranged, moving an atom of Ca in Ca₃SnO by 3.2 Å, and another search could end elsewhere."]}, "run_times": ["structure search with the learned potential PET-MAD and D3 (130 atoms): 239 s on 16 vCPUs (AMD EPYC).", "r²SCAN+rVV10 potentials and edges of a bulk crystal in our DFT code, 2 runs (2 to 5 atoms): 3 to 4 s each on 16 vCPUs (AMD EPYC).", "HSE06 band edges of a bulk crystal in our DFT code, 2 runs (2 to 5 atoms): 8 s each on 16 vCPUs (AMD EPYC, Intel Xeon).", "r²SCAN+rVV10 relaxation of a slab in our DFT code, 3 runs (60 to 130 atoms): 51 to 375 s each on 16 vCPUs (AMD EPYC).", "r²SCAN+rVV10 single point of a slab in our DFT code, 3 runs (60 to 130 atoms): 34 to 202 s each on 16 vCPUs (AMD EPYC)."]}